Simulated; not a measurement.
{"series": "Adsorption of Si2H6 on rutile TiO₂(110)", "what_changes": "how the surface is ended", "about": "These values are gathered from the members' own records, and the series may have further members that aren't given here. A pair of members is compared in the methods that have both. The methods disagree on it if two put it in opposite orders, each by more than any stated margin, and it's otherwise too close to tell if one is within that margin. Signs are counted likewise. A percentage is null where the mean size is within the margin. Agreement between methods doesn't show that they're right.", "quantities": [{"quantity": "adsorption energy, in eV", "methods_and_checks": ["Plane-wave PAW DFT, with one adsorbate in a periodic slab's cell. A learned potential proposed the poses, r²SCAN+rVV10 relaxed the best, and the other functionals took its lowest structure, which they relaxed again on metals and left as it was elsewhere, so another form may be lower in them. Each value is for the lowest structure found in which the adsorbate stays whole, counted from the clean slab and the free adsorbate, and is negative for binding. A member that reacted in every start, or in effect in its lowest structure, is missing. Reactions weren't searched for and no barrier was calculated, so a member with no remark on a lower product may be only metastable too. Members can also differ in their cell, as each one's coverage shows, and unlike surfaces in their slab's thickness and in how fully they're ended."], "members": [{"member": "bare rutile TiO₂(110)", "note": "0.9 per nm²; H partly bonded to the surface's Ti at 2.24 Å; the search also met a lower product of a reaction, at -2.58 eV in r²SCAN+rVV10; that product may have a partly filled band, so its energy may depend more than usual on the coverage; its class is unchecked against measurements; its own record has a doubt", "r²SCAN+rVV10": -0.67, "rev-vdW-DF2": -0.59, "RPBE-D3": -0.66, "HSE06-D3": -0.87, "ωB97M-V": -0.71}, {"member": "chlorinated rutile TiO₂(110), with 2.6 terminal Cl and 2.6 bridging Cl per nm²", "note": "0.9 per nm²; H bonded to the surface's Ti at 2.13 Å; the search also met a lower product of a reaction, at -1.73 eV in r²SCAN+rVV10; its class is unchecked against measurements", "r²SCAN+rVV10": -0.76, "rev-vdW-DF2": -0.64, "RPBE-D3": -0.67, "HSE06-D3": -0.98, "ωB97M-V": -0.87}, {"member": "fluorinated rutile TiO₂(110), with 5.2 terminal F and 5.2 bridging F per nm²", "note": "0.9 per nm²; no bond to the surface; counted from a metastable form of the clean slab; the search also met a lower product of a reaction, at -2.58 eV in r²SCAN+rVV10; that product may have a partly filled band, so its energy may depend more than usual on the coverage; its class is unchecked against measurements; its own record has a doubt", "r²SCAN+rVV10": -0.28, "rev-vdW-DF2": -0.23, "RPBE-D3": -0.27, "HSE06-D3": -0.4, "ωB97M-V": -0.31}], "agreement": {"margin": 0.05, "all methods": {"on_each_member's_sign": {"agree": 3, "disagree": 0}, "on_each_pair's_order": {"agree": 2, "disagree": 0, "too_close_to_tell": 1}}, "rev-vdW-DF2 against r²SCAN+rVV10": {"on_each_member's_sign": {"agree": 3, "disagree": 0}, "on_each_pair's_order": {"agree": 2, "disagree": 0, "too_close_to_tell": 1}, "mean_difference": 0.0833, "mean_absolute_difference_as_percent_of_the_mean_size": 14.6, "mean_absolute_difference_in_changes_between_members_as_percent_of_their_mean_size": 14.6}, "RPBE-D3 against r²SCAN+rVV10": {"on_each_member's_sign": {"agree": 3, "disagree": 0}, "on_each_pair's_order": {"agree": 2, "disagree": 0, "too_close_to_tell": 1}, "mean_difference": 0.0367, "mean_absolute_difference_as_percent_of_the_mean_size": 6.4, "mean_absolute_difference_in_changes_between_members_as_percent_of_their_mean_size": 16.7}, "HSE06-D3 against r²SCAN+rVV10": {"on_each_member's_sign": {"agree": 3, "disagree": 0}, "on_each_pair's_order": {"agree": 3, "disagree": 0}, "mean_difference": -0.18, "mean_absolute_difference_as_percent_of_the_mean_size": 31.6, "mean_absolute_difference_in_changes_between_members_as_percent_of_their_mean_size": 20.8}, "ωB97M-V against r²SCAN+rVV10": {"on_each_member's_sign": {"agree": 3, "disagree": 0}, "on_each_pair's_order": {"agree": 3, "disagree": 0}, "mean_difference": -0.06, "mean_absolute_difference_as_percent_of_the_mean_size": 10.5, "mean_absolute_difference_in_changes_between_members_as_percent_of_their_mean_size": 16.7}}}]}